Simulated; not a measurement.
{"series": "Adsorption of NHx on fluorinated anatase TiO₂(001), with 4.7 terminal F per nm²", "what_changes": "the number of H", "about": "These values are gathered from the members' own records, and the series may have further members that aren't given here. A pair of members is compared in the methods that have both. The methods disagree on it if two put it in opposite orders, each by more than any stated margin, and it's otherwise too close to tell if one is within that margin. Signs are counted likewise. A percentage is null where the mean size is within the margin. Agreement between methods doesn't show that they're right.", "quantities": [{"quantity": "adsorption energy, in eV", "methods_and_checks": ["Plane-wave PAW DFT, with one adsorbate in a periodic slab's cell. A learned potential proposed the poses, r²SCAN+rVV10 relaxed the best, and the other functionals took its lowest structure, which they relaxed again on metals and left as it was elsewhere, so another form may be lower in them. Each value is for the lowest structure found in which the adsorbate stays whole, counted from the clean slab and the free adsorbate, and is negative for binding. A member that reacted in every start, or in effect in its lowest structure, is missing. Reactions weren't searched for and no barrier was calculated, so a member with no remark on a lower product may be only metastable too. Members can also differ in their cell, as each one's coverage shows, and unlike surfaces in their slab's thickness and in how fully they're ended."], "members": [{"member": "N", "note": "0.8 per nm²; N bonded to the surface's Ti at 1.99 Å, with 1 Ti–O bond of the slab opened, reaching below the outermost atoms; its class is unchecked against measurements", "r²SCAN+rVV10": -1.83, "rev-vdW-DF2": -2.16, "RPBE-D3": -1.93, "HSE06-D3": -1.75, "ωB97M-V": -1.62}, {"member": "NH2", "note": "0.8 per nm²; N bonded to the surface's Ti at 2.15 Å; its class is unchecked against measurements", "r²SCAN+rVV10": -1.1, "rev-vdW-DF2": -0.96, "RPBE-D3": -0.78, "HSE06-D3": -0.87, "ωB97M-V": -1.02}, {"member": "NH3", "note": "0.8 per nm²; N bonded to the surface's Ti at 2.19 Å, hydrogen-bonded; its class is unchecked against measurements", "r²SCAN+rVV10": -1.33, "rev-vdW-DF2": -1.15, "RPBE-D3": -1.03, "HSE06-D3": -1.16, "ωB97M-V": -1.3}], "agreement": {"margin": 0.05, "all methods": {"on_each_member's_sign": {"agree": 3, "disagree": 0}, "on_each_pair's_order": {"agree": 3, "disagree": 0}}, "rev-vdW-DF2 against r²SCAN+rVV10": {"on_each_member's_sign": {"agree": 3, "disagree": 0}, "on_each_pair's_order": {"agree": 3, "disagree": 0}, "mean_difference": -0.00333, "mean_absolute_difference_as_percent_of_the_mean_size": 15.3, "mean_absolute_difference_in_changes_between_members_as_percent_of_their_mean_size": 69.9}, "RPBE-D3 against r²SCAN+rVV10": {"on_each_member's_sign": {"agree": 3, "disagree": 0}, "on_each_pair's_order": {"agree": 3, "disagree": 0}, "mean_difference": 0.173, "mean_absolute_difference_as_percent_of_the_mean_size": 16.9, "mean_absolute_difference_in_changes_between_members_as_percent_of_their_mean_size": 57.5}, "HSE06-D3 against r²SCAN+rVV10": {"on_each_member's_sign": {"agree": 3, "disagree": 0}, "on_each_pair's_order": {"agree": 3, "disagree": 0}, "mean_difference": 0.16, "mean_absolute_difference_as_percent_of_the_mean_size": 11.3, "mean_absolute_difference_in_changes_between_members_as_percent_of_their_mean_size": 20.5}, "ωB97M-V against r²SCAN+rVV10": {"on_each_member's_sign": {"agree": 3, "disagree": 0}, "on_each_pair's_order": {"agree": 3, "disagree": 0}, "mean_difference": 0.107, "mean_absolute_difference_as_percent_of_the_mean_size": 7.5, "mean_absolute_difference_in_changes_between_members_as_percent_of_their_mean_size": 24.7}}}]}